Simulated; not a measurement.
{"formula": "FrTaSiS5", "space_group": "P-1", "property": "Bader charges", "method": {"name": "r²SCAN+rVV10, with Bader's analysis of the density", "program": "our DFT code", "known_error": "In our tests on over 100 crystals, our DFT code's and VASP's mean charges of an element differed by 0.01 e in the median, and by about 0.3 e at most, in perchlorates, where our DFT code's match a calculation with all the electrons."}, "notes": ["Sites are numbered by element in the order of the structure's list, and are given only where an element's atoms differ by 0.05 e or more.", "A Bader charge is not an oxidation state: in a salt it's usually smaller, and in an alloy it also counts how the atoms share the space.", "Our own script averages the atoms' charges, and gives any maximum of the density on a bond between two like atoms of a non-metal or metalloid to those atoms.", "The values leave out spin–orbit coupling.", "The remaining notes are on the crystal's structure and ground state.", "Nearly all the compounds of Fr from which the hull is built are copies of like elements' compounds, so a missing competing phase is likelier than usual.", "The gap in r²SCAN+rVV10 is typically 20 to 30% too narrow, by our tests."], "values": {"mean_charges_e": {"Fr": 0.85, "Ta": 2.22, "Si": 2.68, "S": -1.15}, "charges_of_unlike_sites_e": {"S1": -0.94, "S2": -1.27, "S3": -1.23, "S4": -0.93, "S5": -1.38}, "mean_basin_volumes_Å3": {"Fr": 40.4, "Ta": 12.1, "Si": 5.6, "S": 30.1}}, "structure": {"cell": {"a": 6.997, "b": 7.268, "c": 9.353, "alpha": 67.84, "beta": 90.06, "gamma": 72.96}, "sites": [["Fr", "2i", 0.1059, 0.1687, 0.179], ["Ta", "2i", 0.2615, 0.4678, 0.505], ["Si", "2i", 0.4786, 0.5686, 0.1254], ["S", "2i", 0.0714, 0.2442, 0.5326], ["S", "2i", 0.2005, 0.6411, 0.2113], ["S", "2i", 0.2946, 0.3445, 0.7938], ["S", "2i", 0.4211, 0.7388, 0.5095], ["S", "2i", 0.4218, 0.7416, 0.875]], "relaxed_in": "r²SCAN+rVV10", "starting_structure": "a guess, made by putting other elements into another crystal's structure, with its cell estimated from like compounds, by learned potentials and a fit to DFT's volumes"}, "ground_state": {"method": "r²SCAN+rVV10", "program": "our DFT code", "energy_above_hull_meV_per_atom": 0, "magnetic_order": "none"}, "run_times": {"this_property": ["Our DFT code, r²SCAN+rVV10 single point with Bader charges (16 atoms, 100 k-points): 33 s on 16 vCPUs (Intel Xeon)."]}}